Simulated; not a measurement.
{"reaction": "NiCl2 + (CH3)2NNH2 → Ni(CH3N(CH3)NH)Cl + HCl", "what": "Protolysis in the gas: the CH3N(CH3)NH of (CH3)2NNH2 takes the place of Cl on Ni, and that leaves with its H.", "about": "One reaction of two uncharged molecules in the gas. The first is a precursor for atomic layer or chemical vapour deposition, a fragment of one or the product of its earlier exchanges, and the other a co-reactant, etchant, by-product or radical that it may meet. Such reactions run where doses overlap, and are only analogues of those on a surface. The reaction was listed by rule, so the same pair may react faster in another way, and its molecules may never have been made. Each is taken as a monomer, though some, such as BH3 and many of Al's, dimerise. Formulas show which atoms are joined, and no multiple bonds.", "method": {"program": "PySCF 2.15.1, in Gaussian basis sets with density fitting. Elements beyond Kr have scalar-relativistic core potentials, and lighter ones no relativity.", "search": "The learned potential OrbMol-v2 searched each molecule's shapes, conformers and spins. It sought the path from random guesses with the bonds half made, and by drawing the free molecules together, and followed each saddle down on both sides. Isomers of one complex are taken to interconvert freely.", "structures": "The lowest few forms of each molecule and the lowest path's saddles were relaxed in ωB97X-D3(BJ), in def2-TZVP with def2-SVP on C and H. So were that path's intermediates, and the reactants' complex and the deepest one where the potential binds them by over 34 kJ/mol, in one whole spin. That functional also gave the harmonic vibrations (by finite differences), the dipoles, the Mayer bond orders and the Hirshfeld charges, whose free atoms are spherical, spin-restricted Hartree–Fock ones.", "energies": "Single points on those structures in def2-TZVPD, with no counterpoise correction. ωB97M-V is the main method, and each molecule has the spin that is lowest in it. Open shells are unrestricted, and so is a singlet saddle, pair's complex or molecule with a partly filled d shell, where ωB97X-D3(BJ) finds that lower. Those states were tested for stability only in that functional, from which the others start. The d⁰ molecules of Cr, Ru and Os were tested too, unless a doubt says otherwise, but are taken as open shells only where all four functionals prefer that by 8 kJ/mol or more, since exact exchange favours it. Other singlet molecules are restricted and untested. r²SCAN has no exact exchange, and usually puts barriers too low. Spin–orbit coupling is left out, but for the levels of free O, OH and halogen atoms, which are from separate first-order PBE0 runs in our DFT code.", "CCSD(T)": "On restricted Hartree–Fock orbitals with a frozen core, in def2-TZVPP, plus MP2's change on going to def2-QZVPP. It isn't extrapolated to a complete basis. Transition metals' outer s and p shells, and the d shells of Ga to Br and In to I, are correlated in these valence bases with no counterpoise correction, which overbinds their saddles and complexes (by up to 26 kJ/mol, or 39%, in a few tests in MP2).", "thermal_terms": "Ideal gases at 1 bar, of rigid rotors with unscaled harmonic vibrations, each in one conformer. The entropy of modes under about 100 cm⁻¹ is damped by Grimme's formula. All the methods share these terms.", "rates": "Transition-state theory from the free reactants over each saddle, with Eckart's tunnelling. That is in series with their meeting, as hard spheres 5 Å across, and with the products' parting, by detailed balance with such a meeting (or for a single product, with its falling apart at kT/h). They're forward rates, in the limit of high pressure, with any complex in a steady state. An error of 10 kJ/mol changes one eightfold at 300 °C. The shared entropies' error can be tenfold too, and isn't in the spread."}, "known_errors": ["Against measurements on small molecules, ωB97M-V missed three of our five marks. Its reaction enthalpies are off by 7 kJ/mol on average (8%) in 27 cases with no transition metal, which passed, and by 20 (24%) in 14 with one, which missed. Its 16 rates of abstraction are off threefold on average, which passed. Its 12 other rates are off twentyfold, and their changes between like cases by 106%, which missed. The worst are its only two of transition metals: Ti(NMe2)4 with NH3 is ten million times too slow, for no known reason, and Fe(CO)4 with H2, which changes spin, 20,000 times too fast. Its 20 activation energies are off by 7 kJ/mol (42%), which missed. In that order CCSD(T), which lacks that Ti case, is off by 6%, 16%, elevenfold, eightfold and 21%. Four more cases have no calculated rate. Nearly all the rates are of silanes and germanes, and none is of Mo, W, Ru, Rh or Ir, nor of an exchange between centres, a silylation, an addition to an oxo or a transfer of O.", "In 47 random cases with a rate, most of them small, a separate search from other random starts gave one over ten times higher in 1 (2%), by 300,000 times, and over ten times lower in 2.", "DFT refines only the potential's lowest saddle for a stage, unless that fails. "], "molecules": {"NiCl2": {"spin": "triplet", "reacting_bonds": ["Ni–Cl 2.07 Å, order 1.15"], "charges_e": ["Ni +0.41"], "dipole_D": 0.01, "symmetry_number": 2}, "(CH3)2NNH2": {"spin": "singlet", "reacting_bonds": ["H–N 1.01 Å, order 0.99"], "dipole_D": 1.7, "symmetry_number": 1}, "Ni(CH3N(CH3)NH)Cl": {"spin": "triplet", "other_spins_over_it_kJ_mol": {"singlet": {"ωB97M-V": 2.1, "PW6B95-D3(BJ)": -0.7, "PBE0-D3(BJ)": 3.2, "r²SCAN-D4": -11.0}}, "reacting_bonds": ["Ni–N 1.80 Å, order 0.87; summed over that group's 2 donor atoms, 1.27"], "charges_e": ["Ni +0.29"], "dipole_D": 5.98, "symmetry_number": 1}, "HCl": {"spin": "singlet", "reacting_bonds": ["H–Cl 1.28 Å, order 0.99"], "dipole_D": 1.26, "symmetry_number": 1}}, "reaction_enthalpy_at_298_K_kJ_mol": {"ωB97M-V": 41.3, "PW6B95-D3(BJ)": 39.2, "PBE0-D3(BJ)": 39.1, "r²SCAN-D4": 28.1, "CCSD(T)": 28.3, "range": "13.2 kJ/mol, 37% of their mean size", "signs": "agree"}, "of_which_zero_point_kJ_mol": -14.9, "reaction_entropy_at_298_K_J_mol_K": -2.3, "ωB97M-V_reaction_free_energy_at_1_bar_kJ_mol": {"100 °C": 42.3, "200 °C": 42.3, "300 °C": 42.2, "400 °C": 42.0}, "paths": [{"whole_spin": "triplet", "tries": 64, "path": "The lowest found. A lower one may exist.", "stages": [{"no_barrier": "On the potential the free products can fall together into the reactants' complex with no barrier. ωB97X-D3(BJ) single points at 21 places on that approach, from +2 to -201 kJ/mol over those molecules in their lowest spins, show none over 4 kJ/mol, though one between two of them wouldn't show, and that functional and basis tend to bind more than ωB97M-V does."}], "lowest_complexes_found": [{"what": "the reactants' complex", "enthalpy_over_the_free_reactants_at_298_K_kJ_mol": {"ωB97M-V": -136.3, "PW6B95-D3(BJ)": -129.9, "PBE0-D3(BJ)": -134.3, "r²SCAN-D4": -135.3, "range": "6.4 kJ/mol, 5% of their mean size", "signs": "agree"}, "entropy_at_298_K_J_mol_K": -156.0, "parting": ["Ni–Cl 2.19 Å, order 0.83", "H–N 1.01 Å, order 0.96"], "forming": ["Ni–N 2.05 Å, order 0.37; summed over that group's 2 donor atoms, 0.75", "H–Cl 3.20 Å, order 0.00"], "charge_on_the_first_reactants_atoms_e": -0.43, "spin_on_them": 1.81}]}], "rates": {"no_saddle": "The methods enter only by the reaction's free energy, so their agreement says nothing of the rate's error.", "°C": [100, 200, 300, 400], "log10_rate_constant_cm3_per_molecule_and_s": {"ωB97M-V": [-15.3, -14.0, -13.1, -12.5], "PW6B95-D3(BJ)": [-15.0, -13.8, -13.0, -12.4], "PBE0-D3(BJ)": [-15.0, -13.8, -12.9, -12.4], "r²SCAN-D4": [-13.4, -12.5, -11.9, -11.5], "CCSD(T)": [-13.5, -12.6, -12.0, -11.5], "range": [1.9, 1.5, 1.2, 1.0]}, "ωB97M-V_log10_chance_per_collision": [-5.8, -4.6, -3.8, -3.2], "ωB97M-V_limited_at_300_°C_by": "the products' parting, so this is only a ceiling, and the need to line up can make the real rate far lower"}, "doubts": ["Some of these results are doubtful; see the notes after them."], "notes_on_the_results": {"doubts": ["CCSD(T) is unsure for Ni(CH3N(CH3)NH)Cl, whose T1 diagnostic is 0.048.", "Ni(CH3N(CH3)NH)Cl is lower as a singlet in r²SCAN-D4 (11 kJ/mol), but every method's values are for the triplet.", "At 100 °C and 1 bar a complex's free energy in ωB97M-V is 78 kJ/mol under both the free reactants' and the products'. So once collisions have cooled it the pair can be held there, and the products may come far more slowly than this rate, which counts only free reactants."]}, "run_times": ["search over shapes, conformers and spins, with the learned potential OrbMol-v2, 4 runs (2 to 13 atoms): 10 to 39 s each on 4 vCPUs (AMD EPYC, Intel Xeon).", "ωB97X-D3(BJ) relaxations and vibrations, and single points in four functionals, in PySCF (3 atoms): 596 s on 16 vCPUs (AMD EPYC).", "ωB97X-D3(BJ) relaxations and vibrations, and single points in four functionals, in PySCF, 2 runs (2 to 12 atoms): 8 to 291 s each on 4 vCPUs (AMD EPYC).", "ωB97X-D3(BJ) relaxations and vibrations, and single points in four functionals, in PySCF (13 atoms): 2,838 s on 8 vCPUs (Intel Xeon).", "search for a reaction's path, with the learned potential OrbMol-v2 (15 atoms): 439 s on 16 vCPUs (AMD EPYC).", "ωB97X-D3(BJ) single points along a path, in PySCF (15 atoms): 1,929 s on 8 vCPUs (AMD EPYC).", "ωB97X-D3(BJ) relaxation of a complex, its vibrations, and single points in four functionals, in PySCF (15 atoms): 2,065 s on 8 vCPUs (AMD EPYC).", "CCSD(T) in a triple-zeta basis, and MP2 in that and a quadruple-zeta one, in PySCF, 2 runs (3 to 12 atoms): 357 to 410 s each on 8 vCPUs (AMD EPYC).", "CCSD(T) in a triple-zeta basis, and MP2 in that and a quadruple-zeta one, in PySCF (13 atoms): 20,204 s on 32 vCPUs (AMD EPYC).", "CCSD(T) in a triple-zeta basis, and MP2 in that and a quadruple-zeta one, in PySCF (2 atoms): 4 s on 4 vCPUs (AMD EPYC)."]}